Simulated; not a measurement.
{"reaction": "Ir(MeCp)(chd) + HBr → Ir(chd)Br + MeCpH", "what": "Protolysis in the gas: the Br of HBr takes the place of MeCp on Ir, and that leaves with its H.", "abbreviations": {"MeCpH": "1-methylcyclopentadiene, C6H8", "MeCp": "methylcyclopentadienyl, C6H7", "chd": "1,3-cyclohexadiene, C6H8"}, "about": "One reaction of two uncharged molecules in the gas. The first is a precursor for atomic layer or chemical vapour deposition, a fragment of one or the product of its earlier exchanges, and the other a co-reactant, etchant, by-product or radical that it may meet. Such reactions run where doses overlap, and are only analogues of those on a surface. The reaction was listed by rule, so the same pair may react faster in another way, and its molecules may never have been made. Each is taken as a monomer, though some, such as BH3 and many of Al's, dimerise. Formulas show which atoms are joined, and no multiple bonds.", "method": {"program": "PySCF 2.15.1, in Gaussian basis sets with density fitting. Elements beyond Kr have scalar-relativistic core potentials, and lighter ones no relativity.", "search": "The learned potential OrbMol-v2 searched each molecule's shapes, conformers and spins. It sought the path from random guesses with the bonds half made, and by drawing the free molecules together, and followed each saddle down on both sides. Isomers of one complex are taken to interconvert freely.", "structures": "The lowest few forms of each molecule and the lowest path's saddles were relaxed in ωB97X-D3(BJ), in def2-TZVP with def2-SVP on C and H. So were that path's intermediates, and the reactants' complex and the deepest one where the potential binds them by over 34 kJ/mol, in one whole spin. That functional also gave the harmonic vibrations (by finite differences), the dipoles, the Mayer bond orders and the Hirshfeld charges, whose free atoms are spherical, spin-restricted Hartree–Fock ones.", "energies": "Single points on those structures in def2-TZVPD, with no counterpoise correction. ωB97M-V is the main method, and each molecule has the spin that is lowest in it. Open shells are unrestricted, and so is a singlet saddle, pair's complex or molecule with a partly filled d shell, where ωB97X-D3(BJ) finds that lower. Those states were tested for stability only in that functional, from which the others start. The d⁰ molecules of Cr, Ru and Os were tested too, unless a doubt says otherwise, but are taken as open shells only where all four functionals prefer that by 8 kJ/mol or more, since exact exchange favours it. Other singlet molecules are restricted and untested. r²SCAN has no exact exchange, and usually puts barriers too low. Spin–orbit coupling is left out, but for the levels of free O, OH and halogen atoms, which are from separate first-order PBE0 runs in our DFT code.", "thermal_terms": "Ideal gases at 1 bar, of rigid rotors with unscaled harmonic vibrations, each in one conformer. The entropy of modes under about 100 cm⁻¹ is damped by Grimme's formula. All the methods share these terms.", "rates": "Transition-state theory from the free reactants over each saddle, with Eckart's tunnelling. That is in series with their meeting, as hard spheres 5 Å across, and with the products' parting, by detailed balance with such a meeting (or for a single product, with its falling apart at kT/h). They're forward rates, in the limit of high pressure, with any complex in a steady state. An error of 10 kJ/mol changes one eightfold at 300 °C. The shared entropies' error can be tenfold too, and isn't in the spread."}, "known_errors": ["Against measurements on small molecules, ωB97M-V missed three of our five marks. Its reaction enthalpies are off by 7 kJ/mol on average (8%) in 27 cases with no transition metal, which passed, and by 20 (24%) in 14 with one, which missed. Its 16 rates of abstraction are off threefold on average, which passed. Its 12 other rates are off twentyfold, and their changes between like cases by 106%, which missed. The worst are its only two of transition metals: Ti(NMe2)4 with NH3 is ten million times too slow, for no known reason, and Fe(CO)4 with H2, which changes spin, 20,000 times too fast. Its 20 activation energies are off by 7 kJ/mol (42%), which missed. In that order CCSD(T), which lacks that Ti case, is off by 6%, 16%, elevenfold, eightfold and 21%. Four more cases have no calculated rate. Nearly all the rates are of silanes and germanes, and none is of Mo, W, Ru, Rh or Ir, nor of an exchange between centres, a silylation, an addition to an oxo or a transfer of O.", "In 47 random cases with a rate, most of them small, a separate search from other random starts gave one over ten times higher in 1 (2%), by 300,000 times, and over ten times lower in 2.", "DFT refines only the potential's lowest saddle for a stage, unless that fails. "], "molecules": {"Ir(MeCp)(chd)": {"spin": "singlet", "reacting_bonds": ["Ir–C 2.18 Å, order 0.49; summed over that group's 5 donor atoms, 2.12"], "charges_e": ["Ir +0.15"], "dipole_D": 1.13, "symmetry_number": 1}, "HBr": {"spin": "singlet", "reacting_bonds": ["H–Br 1.42 Å, order 0.99"], "dipole_D": 0.95, "symmetry_number": 1}, "Ir(chd)Br": {"spin": "singlet", "reacting_bonds": ["Ir–Br 2.37 Å, order 0.96"], "charges_e": ["Ir +0.13"], "dipole_D": 4.64, "symmetry_number": 1}, "MeCpH": {"spin": "singlet", "reacting_bonds": ["H–C 1.11 Å, order 0.92"], "dipole_D": 0.74, "symmetry_number": 1}}, "reaction_enthalpy_at_298_K_kJ_mol": {"ωB97M-V": 94.2, "PW6B95-D3(BJ)": 85.7, "PBE0-D3(BJ)": 85.3, "r²SCAN-D4": 73.7, "range": "20.5 kJ/mol, 24% of their mean size", "signs": "agree"}, "of_which_zero_point_kJ_mol": 8.5, "reaction_entropy_at_298_K_J_mol_K": 51.0, "ωB97M-V_reaction_free_energy_at_1_bar_kJ_mol": {"100 °C": 75.3, "200 °C": 70.5, "300 °C": 66.0, "400 °C": 61.6}, "paths": [{"whole_spin": "singlet", "tries": 224, "path": "The lowest found. A lower one may exist.", "stages": [{"saddle_between": "the reactants' complex and the products' complex, by descents on the potential, whose saddle is like this one", "imaginary_mode_cm-1": "190i", "enthalpy_over_the_free_reactants_at_298_K_kJ_mol": {"ωB97M-V": 94.2, "PW6B95-D3(BJ)": 86.2, "PBE0-D3(BJ)": 80.5, "r²SCAN-D4": 71.6, "range": "22.6 kJ/mol, 27% of their mean size", "signs": "agree"}, "of_which_zero_point_kJ_mol": 9.0, "entropy_at_298_K_J_mol_K": -149.7, "parting": ["Ir–C 2.21 Å, order 0.42; summed over that group's 5 donor atoms, 1.82", "H–Br 2.26 Å, order 0.20"], "forming": ["Ir–Br 3.65 Å, order 0.14", "H–C 1.16 Å, order 0.75"], "charge_on_the_first_reactants_atoms_e": 0.56, "structure_Å": "Ir 0.00 0.00 0.00; C -0.14 1.45 3.05; H -0.28 0.42 3.42; H 0.91 1.75 3.15; H -0.76 2.12 3.66; C -0.59 1.52 1.63; C 0.06 2.14 0.55; H 1.01 2.67 0.61; C -0.74 1.98 -0.66; H -0.50 2.40 -1.64; C -1.85 1.19 -0.33; H -2.64 0.90 -1.03; C -1.88 0.94 1.15; H -2.81 1.22 1.69; C 1.64 -1.26 0.40; H 2.02 -1.39 1.41; C 0.57 -2.06 -0.11; H 0.04 -2.73 0.56; C 0.04 -1.66 -1.38; H -0.91 -2.12 -1.66; C 0.97 -1.28 -2.52; H 1.29 -2.19 -3.05; H 0.40 -0.68 -3.26; C 2.18 -0.48 -2.00; H 2.28 0.48 -2.54; H 3.12 -1.03 -2.15; C 2.00 -0.19 -0.51; H 2.68 0.57 -0.11; Br -1.40 -2.00 2.71; H -1.82 -0.19 1.42"}], "lowest_complexes_found": [{"what": "the products' complex", "enthalpy_over_the_free_reactants_at_298_K_kJ_mol": {"ωB97M-V": -42.1, "PW6B95-D3(BJ)": -40.5, "PBE0-D3(BJ)": -49.2, "r²SCAN-D4": -52.1, "range": "11.6 kJ/mol, 25% of their mean size", "signs": "agree"}, "entropy_at_298_K_J_mol_K": -163.9, "parting": ["Ir–C 2.14 Å, order 0.50; summed over that group's 5 donor atoms, 2.19", "H–Br 2.63 Å, order 0.00"], "forming": ["Ir–Br 2.51 Å, order 0.72", "H–C 1.10 Å, order 0.95"], "charge_on_the_first_reactants_atoms_e": 0.22}, {"what": "the reactants' complex", "enthalpy_over_the_free_reactants_at_298_K_kJ_mol": {"ωB97M-V": -25.8, "PW6B95-D3(BJ)": -26.1, "PBE0-D3(BJ)": -30.1, "r²SCAN-D4": -29.9, "range": "4.3 kJ/mol, 15% of their mean size", "signs": "agree"}, "entropy_at_298_K_J_mol_K": -136.1, "parting": ["Ir–C 2.18 Å, order 0.47; summed over that group's 5 donor atoms, 2.09", "H–Br 1.45 Å, order 0.89"], "forming": ["Ir–Br 3.95 Å, order 0.03", "H–C 2.62 Å, order 0.00"], "charge_on_the_first_reactants_atoms_e": 0.06}]}], "rates": {"°C": [100, 200, 300, 400], "log10_rate_constant_cm3_per_molecule_and_s": {"ωB97M-V": [-27.5, -24.6, -22.7, -21.4], "PW6B95-D3(BJ)": [-26.4, -23.7, -22.0, -20.7], "PBE0-D3(BJ)": [-25.6, -23.1, -21.5, -20.3], "r²SCAN-D4": [-24.3, -22.1, -20.6, -19.6], "range": [3.2, 2.5, 2.1, 1.8]}, "ωB97M-V_log10_chance_per_collision": [-17.9, -15.1, -13.2, -11.9], "ωB97M-V_limited_at_300_°C_by": "a saddle", "ωB97M-V_tunnelling_factor_at_the_highest_saddle": [1.0, 1.0, 1.0, 1.0]}, "run_times": ["search over shapes, conformers and spins, with the learned potential OrbMol-v2 (28 atoms): 219 s on 16 vCPUs (AMD EPYC).", "ωB97X-D3(BJ) relaxations and vibrations, and single points in four functionals, in PySCF, 2 runs (16 to 28 atoms): 1,062 to 4,936 s each on 8 vCPUs (AMD EPYC, Intel Xeon).", "search over shapes, conformers and spins, with the learned potential OrbMol-v2, 3 runs (2 to 16 atoms): 14 to 29 s each on 4 vCPUs (AMD EPYC).", "ωB97X-D3(BJ) relaxations and vibrations, and single points in four functionals, in PySCF, 2 runs (2 to 14 atoms): 10 to 354 s each on 4 vCPUs (AMD EPYC).", "search for a reaction's path, with the learned potential OrbMol-v2, 2 runs (30 atoms): 1,395 to 2,583 s each on 16 vCPUs (AMD EPYC, Intel Xeon).", "ωB97X-D3(BJ) saddle search and vibrations, and single points in four functionals, in PySCF (30 atoms): 4,453 s on 16 vCPUs (AMD EPYC).", "ωB97X-D3(BJ) relaxation of a complex, its vibrations, and single points in four functionals, in PySCF, 2 runs (30 atoms): 6,476 to 6,964 s each on 16 vCPUs (Intel Xeon)."]}